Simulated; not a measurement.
{"formula": "FrKNaSb", "space_group": "P-3m1", "property": "Bader charges", "method": {"name": "r²SCAN+rVV10, with Bader's analysis of the density", "program": "our DFT code", "known_error": "In our tests on over 100 crystals, our DFT code's and VASP's mean charges of an element differed by 0.01 e in the median, and by about 0.3 e at most, in perchlorates, where our DFT code's match a calculation with all the electrons."}, "notes": ["A Bader charge is not an oxidation state: in a salt it's usually smaller, and in an alloy it also counts how the atoms share the space.", "Our own script averages the atoms' charges, and gives any maximum of the density on a bond between two like atoms of a non-metal or metalloid to those atoms.", "The values leave out spin–orbit coupling.", "The remaining notes are on the crystal's structure and ground state.", "Nearly all the compounds of Fr from which the hull is built are copies of like elements' compounds, so a missing competing phase is likelier than usual.", "Without spin–orbit coupling, a narrow gap in r²SCAN+rVV10 of a compound of Sb, Te, Hg or Tl can be too wide as well as too narrow.", "With spin–orbit coupling a gap in r²SCAN+rVV10 is usually too narrow, so it needn't be nearer the real one than the gap without."], "values": {"mean_charges_e": {"Fr": 0.6, "K": 0.71, "Na": 0.76, "Sb": -2.06}, "mean_basin_volumes_Å3": {"Fr": 49.4, "K": 26.0, "Na": 14.2, "Sb": 76.4}}, "structure": {"cell": {"a": 5.657, "c": 12.15}, "sites": [["Fr", "2d", "1/3", "2/3", 0.0997], ["K", "2d", "1/3", "2/3", 0.4214], ["Na", "2c", 0, 0, 0.2868], ["Sb", "2d", "1/3", "2/3", 0.7216]], "relaxed_in": "r²SCAN+rVV10", "starting_structure": "a guess, made by putting other elements into another crystal's structure, with its cell estimated from like compounds, by learned potentials and a fit to DFT's volumes"}, "ground_state": {"method": "r²SCAN+rVV10", "program": "our DFT code", "energy_above_hull_meV_per_atom": 10, "magnetic_order": "none"}, "run_times": {"this_property": ["Our DFT code, r²SCAN+rVV10 single point with Bader charges (8 atoms, 144 k-points): 47 s on 4 vCPUs (Intel Xeon)."]}}